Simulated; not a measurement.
{"material": "P2₁3 CoSi(110) on Fd-3m C(110)", "family": "metals on semiconductors and insulators", "design": {"substrate": "C", "film": "CoSi", "fit": 1}, "method": "One abrupt interface between two stoichiometric slabs in vacuum, at 0 K, with the film strained to the substrate. Indices are on the axes of each space group's standard setting. Each crystal was relaxed beforehand in r²SCAN+rVV10 in VASP. The learned potential PET-MAD ranked its faces and endings, and with D3 chose the arrangement, and but for magnetic metals and some other magnets set the film's thinning and inner displacements and each slab's far face, which DFT holds as they are. r²SCAN+rVV10 in our DFT code (PAW, 480 eV, dipole correction) relaxed up to 6 Å on each side of the interface, and the same atoms of each slab alone, for up to three pairs of endings. The values are those of the pair with the highest work of separation less the cost of its two cuts, which is the potential's less what the bare slabs gain in DFT. A bare slab of diamond, Si, Ge or SiC is then run again, as a single point, from alternating spins on its atoms that lack a fourth neighbour. If that lowers it by over 0.02 J/m², the joined cell is run from the same start. Where the other side then takes up moments, its bare slab is run from those. A cell that spin lowers by over 0.005 J/m², and leaves with a force of over 0.3 eV/Å, is relaxed again with it, and each cell's lowest state counts. That is done for the first pair of endings, and for any other that trails it by less than the first's bare slabs gain plus 0.15 J/m², and their ranking then counts each joined cell's gain too. Band edges are those of the unstrained bulk crystals in HSE06, plus any spin–orbit shift, lined up by the atoms' potentials in each slab's middle, and followed to the interface along any field there.", "check_against_measurements": {"summary": "The barriers were compared with published measurements on 249 pairs, whatever face was measured and with a pair's two barriers related by its measured gap, and were 0.45 eV off for electrons and 0.53 for holes (root mean square), with the largest misses on wide gaps. Their differences between two substrates under one metal beat predicting none, though for electrons only narrowly without the gaps of over 5 eV, but those between two metals on one substrate didn't: they were 0.44 eV off against 0.38, though 70% of those measured at 0.2 eV or more had the right sign. The works were compared with those of 62 pairs, mostly from liquid drops on ceramics or glass and then raised by 28% (the median by which the solid metals' calculated surface energies exceed their liquids' measured surface tensions), and were 0.76 J/m² too high on average, most of all on nitrides, SiC and diamond, and their differences were worse than predicting none (1.04 against 0.54 J/m²). The dipole is unchecked. Where two metals' barriers were calculated to differ by 0.65 eV or more, the measured difference was typically a third of that, so a ranking of metals is the calculation's, and may not hold in real contacts. The 25 electron barriers that were calculated at 0.6 eV or less, with 1.5 eV or more for holes, were 0.5 eV too low on average. About a fifth of the library was added after this comparison: most of its magnets, ordered alloys and semimetals, every crystal of over 24 atoms, and those with Pr, Nd or a noble gas. Eleven electron barriers with those metals, seven of them Cr's, were then 0.77 eV off, or 0.43 without Cr on BN, which was 2.2 eV too low. Three more were stopped unfinished.", "properties": {"electron barrier": {"bar": "missed, with an error in a change of substrate of 0.63 eV, against a bar of 0.40 and 1.31 for predicting no change", "least_change_taken_as_resolved": "0.65 eV"}, "hole barrier": {"bar": "missed, with an error in a change of substrate of 0.80 eV, against a bar of 0.40 and 1.71 for predicting no change", "least_change_taken_as_resolved": "0.8 eV"}}, "failed": {"a barrier's change between two metals on one substrate": "an error of 0.44 eV, against a bar of 0.40 and 0.38 for predicting no change", "work of separation": "an error in a change of 1.04 J/m², against a bar of 0.45 and 0.54 for predicting no change"}}, "known_limit": "Against measurements of liquid metals on crystals with a gap, this method's works of separation did worse than predicting no change. They are those of ideal, clean faces, and can be many times the measured ones, above all on diamond, SiC and nitrides. Our DFT code often warns that a k-mesh, which is shifted off Γ, lacks the crystal's symmetry. For 107 bulk crystals with that warning, the HSE06 gaps were within 0.1 eV of VASP's. Its effect on the slabs is untested.", "warnings": ["Nothing tests how far the two crystals would react in time, or whether this interface could be grown. Other faces, endings or oxygen contents can give very different values."], "caution": "Some of these results are doubtful; see the notes after them.", "substrate": {"formula": "C", "space_group": "Fd-3m", "lattice_lengths_A": [3.559, 3.559, 3.559], "face": "(110)", "cells_in_the_ending": 1, "outer_planes_before_relaxing": "C₂, C₂ at 1.3 Å, C₂ at 2.5 Å", "hse06_gap_eV": 5.3, "r2scan_rvv10_gap_without_spin_orbit_coupling_eV": 4.34, "spin_orbit_coupling_included": false, "bare_ionisation_energy_eV": 6.66, "bare_electron_affinity_eV": 1.35}, "film": {"formula": "CoSi", "space_group": "P2_13", "lattice_lengths_A": [4.376, 4.376, 4.376], "face": "(110)", "cells_in_the_ending": 1, "outer_planes_before_relaxing": "Si, CoSi at 0.6 Å, Co₂ at 1.4 Å, CoSi at 2.1 Å", "on_the_relaxed_bare_face": "each element's outermost atom lies at a depth of 0.0 Å for Si and 0.6 Å for Co", "note": "The lattice lengths are the unstrained crystal's, and the bare levels the strained film's.", "bare_work_function_eV": 5.14}, "fit": "1 cell of CoSi(110) on 3 of C(110), with [001] along [1-1-2], in 26.9 Å² and 104 atoms; the film is strained by −0.4% and −0.4% in the plane and +0.5% along its normal", "values": {"electron_barrier_eV": 4.19, "hole_barrier_eV": 1.11, "work_of_separation_J_per_m2": 3.33, "shortest_distance_across_A": 1.87, "interface_dipole_eV": -0.4}, "standard_errors": {}, "definitions": {"electron_barrier_eV": "The substrate's conduction edge less the Fermi level.", "hole_barrier_eV": "The Fermi level less the substrate's valence edge.", "work_of_separation_J_per_m2": "The energy to part the interface into two relaxed slabs, with the film still strained.", "shortest_distance_across_A": "The shortest distance between an atom of the substrate and one of the film.", "interface_dipole_eV": "How far joining raises the film's levels against the substrate's, from where a common vacuum level puts them."}, "search": ["the learned potential PET-MAD, with D3's dispersion, relaxed 32 placings, and has a work of separation of 3.78 J/m² for this one", "C ends, before relaxing and in one cell of its face, in C₂, C₂ at 1.3 Å, C₂ at 2.5 Å", "CoSi ends, before relaxing and in one cell of its face, in Si, CoSi at 0.6 Å, Co₂ at 1.4 Å, CoSi at 2.1 Å", "the far face of C, away from the interface, is capped with hydrogen, which the count of atoms includes", "CoSi is chiral, and the search may have laid it in either hand"], "other_endings": [], "bonding": "shortest distance across 1.87 Å (Si–C, the film's atom first); contacts within 1.17 times their covalent radii and 0.7 Å of both atoms' shortest: Si–C 11.2 per nm² at 1.87–1.96 Å, Co–C 11.2 per nm² at 1.97–2.33 Å", "structure": {"cell_A": [[2.516, 3.559, 0.0], [-5.033, 3.559, 0.0], [0.0, 0.0, 40.32]], "symbols": "C C C C C C C C C C C C C C C C C C C C C C H H C C C C C C C C C C C C C C C C C C C C C C H H C C C C C C C C C C C C C C C C C C C C C C H H Si Co Si Co Co Co Si Si Si Co Si Co Co Co Si Si Si Co Si Co Co Co Si Si Si Co Si Co Co Co Si Si", "substrate_atoms": 72, "positions_from_the_learned_potential_A": [[-1.26, 6.21, 7.8], [-2.52, 5.36, 7.8], [-2.52, 4.44, 9.03], [-1.26, 3.56, 9.03], [-1.26, 6.23, 10.28], [-2.52, 5.34, 10.29], [-2.52, 4.45, 11.54], [-1.26, 3.56, 11.54], [-3.77, 2.67, 12.8], [-2.52, 5.34, 12.8], [-2.52, 4.45, 14.06], [-1.26, 3.56, 14.06], [-3.77, 2.67, 15.31], [-2.52, 5.34, 15.31], [-2.52, 4.45, 16.57], [-1.26, 3.56, 16.57], [-1.26, 6.23, 17.84], [-2.52, 5.34, 17.82], [-2.52, 4.45, 19.05], [-1.26, 3.58, 19.02], [-1.23, 6.12, 20.29], [-2.5, 5.31, 20.34], [-3.78, 3.25, 6.89], [-2.52, 4.76, 6.89], [1.26, 2.65, 7.8], [-0.0, 1.8, 7.8], [-0.0, 0.89, 9.03], [-3.78, 3.56, 9.03], [1.26, 2.67, 10.28], [0.0, 1.78, 10.29], [0.0, 0.89, 11.54], [-3.77, 3.56, 11.54], [1.26, 2.67, 12.8], [0.0, 1.78, 12.8], [-0.0, 0.89, 14.06], [-3.77, 3.56, 14.06], [1.26, 2.67, 15.31], [0.0, 1.78, 15.31], [0.0, 0.89, 16.57], [-3.77, 3.56, 16.57], [1.26, 2.67, 17.85], [0.0, 1.78, 17.84], [-0.01, 0.9, 19.13], [-3.78, 3.59, 19.13], [1.27, 2.63, 20.43], [-0.03, 1.87, 20.35], [1.26, 3.25, 6.89], [-0.0, 1.2, 6.89], [-1.26, 2.65, 7.8], [-2.52, 1.8, 7.8], [-0.0, 4.44, 9.03], [1.26, 3.56, 9.03], [-1.26, 2.67, 10.28], [0.0, 5.34, 10.29], [0.0, 4.45, 11.54], [1.26, 3.56, 11.54], [-1.26, 2.67, 12.8], [0.0, 5.34, 12.8], [0.0, 4.45, 14.06], [1.26, 3.56, 14.06], [-1.26, 2.67, 15.31], [0.0, 5.34, 15.31], [0.0, 4.45, 16.57], [1.26, 3.56, 16.57], [-1.26, 2.67, 17.81], [-2.51, 1.78, 17.82], [0.01, 4.41, 19.08], [1.27, 3.56, 19.15], [-1.3, 2.72, 20.24], [-2.51, 1.82, 20.22], [-1.26, 3.25, 6.89], [-0.0, 4.76, 6.89], [-2.14, 6.55, 33.43], [-3.83, 5.09, 32.86], [0.4, 3.64, 32.88], [-1.27, 2.11, 32.22], [-1.32, 4.86, 32.04], [2.28, 3.42, 31.29], [-2.97, 3.41, 31.53], [0.45, 1.98, 30.78], [0.42, 4.67, 30.42], [-1.32, 3.3, 29.82], [-2.06, 5.42, 29.84], [-3.83, 3.94, 29.17], [1.2, 3.06, 28.92], [-0.25, 5.21, 28.28], [-0.49, 1.65, 28.29], [-2.07, 3.76, 27.71], [-2.06, 6.43, 27.32], [-3.83, 5.07, 26.75], [0.45, 3.65, 26.74], [-1.31, 2.16, 26.1], [-1.31, 4.83, 25.86], [2.24, 3.43, 25.22], [-3.01, 3.43, 25.22], [0.47, 1.99, 24.6], [0.46, 4.66, 24.2], [-1.28, 3.28, 23.68], [-2.09, 5.46, 23.64], [-3.77, 3.93, 23.14], [1.2, 3.06, 22.69], [-0.28, 5.38, 22.16], [-0.42, 1.45, 22.12], [-1.97, 3.95, 21.6]], "relaxed_positions_A": [[-1.26, 6.21, 7.8], [-2.52, 5.36, 7.8], [-2.52, 4.44, 9.03], [-1.26, 3.56, 9.03], [-1.26, 6.23, 10.28], [-2.52, 5.34, 10.29], [-2.52, 4.45, 11.54], [-1.26, 3.56, 11.54], [-3.77, 2.67, 12.8], [-2.52, 5.34, 12.8], [-2.52, 4.45, 14.06], [-1.26, 3.56, 14.06], [-3.77, 2.67, 15.31], [-2.52, 5.34, 15.31], [-2.52, 4.45, 16.57], [-1.26, 3.56, 16.57], [-1.26, 6.23, 17.84], [-2.52, 5.35, 17.82], [-2.52, 4.46, 19.05], [-1.26, 3.58, 19.03], [-1.23, 6.13, 20.27], [-2.49, 5.32, 20.34], [-3.78, 3.25, 6.89], [-2.52, 4.76, 6.89], [1.26, 2.65, 7.8], [-0.0, 1.8, 7.8], [-0.0, 0.89, 9.03], [-3.78, 3.56, 9.03], [1.26, 2.67, 10.28], [0.0, 1.78, 10.29], [0.0, 0.89, 11.54], [-3.77, 3.56, 11.54], [1.26, 2.67, 12.8], [0.0, 1.78, 12.8], [0.0, 0.89, 14.06], [-3.77, 3.56, 14.06], [1.26, 2.67, 15.31], [0.0, 1.78, 15.31], [0.0, 0.89, 16.57], [-3.77, 3.56, 16.57], [1.26, 2.67, 17.85], [0.0, 1.78, 17.84], [-0.01, 0.9, 19.13], [-3.78, 3.6, 19.13], [1.28, 2.61, 20.42], [-0.03, 1.86, 20.35], [1.26, 3.25, 6.89], [-0.0, 1.2, 6.89], [-1.26, 2.65, 7.8], [-2.52, 1.8, 7.8], [-0.0, 4.44, 9.03], [1.26, 3.56, 9.03], [-1.26, 2.67, 10.28], [0.0, 5.34, 10.29], [0.0, 4.45, 11.54], [1.26, 3.56, 11.54], [-1.26, 2.67, 12.8], [0.0, 5.34, 12.8], [0.0, 4.45, 14.06], [1.26, 3.56, 14.06], [-1.26, 2.67, 15.31], [0.0, 5.34, 15.31], [0.0, 4.45, 16.57], [1.26, 3.56, 16.57], [-1.26, 2.67, 17.81], [-2.51, 1.78, 17.82], [0.01, 4.41, 19.09], [1.27, 3.55, 19.16], [-1.31, 2.7, 20.25], [-2.52, 1.82, 20.23], [-1.26, 3.25, 6.89], [-0.0, 4.76, 6.89], [-2.08, 6.52, 33.48], [-3.77, 5.06, 32.91], [0.46, 3.61, 32.93], [-1.21, 2.07, 32.27], [-1.26, 4.83, 32.09], [2.34, 3.39, 31.34], [-2.91, 3.38, 31.58], [0.51, 1.95, 30.83], [0.48, 4.63, 30.47], [-1.26, 3.26, 29.87], [-2.0, 5.39, 29.89], [-3.77, 3.9, 29.22], [1.26, 3.02, 28.97], [-0.19, 5.17, 28.33], [-0.43, 1.62, 28.34], [-2.01, 3.73, 27.77], [-2.0, 6.4, 27.38], [-3.77, 5.03, 26.79], [0.51, 3.62, 26.78], [-1.24, 2.13, 26.14], [-1.25, 4.8, 25.89], [2.31, 3.41, 25.25], [-2.94, 3.39, 25.24], [0.53, 1.96, 24.62], [0.52, 4.62, 24.24], [-1.22, 3.25, 23.68], [-2.03, 5.43, 23.68], [-3.69, 3.89, 23.12], [1.27, 3.04, 22.71], [-0.2, 5.38, 22.19], [-0.34, 1.43, 22.14], [-1.9, 3.97, 21.62]], "largest_force_eV_per_A": 0.265}, "spins_of_the_dangling_bonds": ["from a start with alternating spins, and in our DFT code's spheres, the 6 atoms with dangling bonds on C's joining face keep 0.26 µB, of both signs, when it's bare, and 0.00 to 0.03 µB, of both signs, in the joined cell", "spin on the dangling bonds of its joining face lowers C's bare slab by 0.32 J/m², once it's relaxed again", "CoSi takes up moments once the joined cell has spin, so its bare slab was run from those too, and the joined cell's gain includes theirs", "spin lowers CoSi's bare slab by 0.13 J/m²", "starting the dangling bonds with spin lowers the joined cell by 0.11 J/m²"], "notes_on_the_results": {"warnings": ["Alone, the slab of C has states deep in its gap, as a face that isn't fully reconstructed does. Its bare levels, the dipole and the work may therefore be far from a real surface's, and so may the line-up where the crystals hardly bond.", "The dangling bonds' spins were started only in the collinear ways that the method names, on structures that were found without them. r²SCAN often favours magnetism too much, and the real face may have none."]}, "run_times": ["structure search with the learned potential PET-MAD and D3 (104 atoms): 266 s on 16 vCPUs (Intel Xeon).", "r²SCAN+rVV10 potentials and edges of a bulk crystal in our DFT code (2 atoms): 7 s on 16 vCPUs (AMD EPYC).", "HSE06 band edges of a bulk crystal in our DFT code (2 atoms): 4 s on 16 vCPUs (AMD EPYC).", "r²SCAN+rVV10 relaxation of a slab in our DFT code, 3 runs (32 to 104 atoms): 64 to 531 s each on 16 vCPUs (AMD EPYC, Intel Xeon).", "r²SCAN+rVV10 single point of a slab in our DFT code, 3 runs (32 to 104 atoms): 25 to 120 s each on 16 vCPUs (AMD EPYC).", "r²SCAN+rVV10 single point of a slab, from further starts of its spins, in our DFT code, 4 runs (32 to 104 atoms): 55 to 334 s each on 16 vCPUs (AMD EPYC).", "r²SCAN+rVV10 relaxation of a slab, from further starts of its spins, in our DFT code (72 atoms): 232 s on 16 vCPUs (AMD EPYC).", "HSE06 band edges of C, at listed points and over the zone, in our DFT code (2 atoms): 6 s on 16 vCPUs (AMD EPYC)."]}